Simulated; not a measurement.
{"series": "Substitutional Ni at the basal ⟨a⟩ edge dislocation in hcp elements", "what_changes": "the host", "about": "These values are gathered from the members' own records, and the series may have further members that aren't given here. A pair of members is compared in the methods that have both. The methods disagree on it if two put it in opposite orders, each by more than any stated margin, and it's otherwise too close to tell if one is within that margin. Signs are counted likewise. A percentage is null where the mean size is within the margin. Agreement between methods doesn't show that they're right.", "quantities": [{"quantity": "the binding energy at the best place found, in eV (positive for attraction)", "methods_and_checks": ["Plane-wave PAW DFT, on periodic arrays of dislocations 1 to 4 nm apart. PBEsol relaxed the structures, or RPBE those of Fe, Co and Ni, and the other methods are single points. This kind of calculation narrowly missed its check against measurements. r²SCAN gave 9 of 13 bindings within a factor of 1.5 (median error 18%), while H in Al, N in Fe, O in Ta and Ag in Al were 36 to 70% too weak. Differences between like cases had 13 of 16 signs right, but a median error of 53%, where 50% was allowed. That covers only the hosts Al, Fe, Ni, Cu, Ag, Ta and W."], "members": [{"member": "Co", "note": "Its record lists doubts.", "RPBE": 0.0, "r²SCAN": -0.01}, {"member": "Ru"}]}]}